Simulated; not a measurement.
{"formula": "RbKSi2O5", "space_group": "P2_1/c", "property": "orbital make-up of the electronic states", "method": {"name": "r²SCAN, with Löwdin's projections of the states", "program": "our DFT code", "known_error": "In our tests on 61 crystals, our DFT code and VASP agreed within 0.05 eV on a centre and 1 point on a share nine times in ten, but another choice of orbitals often changes a share by 10 to 60% of itself, and typically moves a centre by 0.1 eV, or by 0.3 for an early metal's d and 0.7 for a metal's p."}, "notes": ["Our DFT code projects the states on free atoms' orbitals, made orthogonal by Löwdin's method, and our own script averages over energy, so counts and shares are approximate.", "A shell's centre is the mean energy of the middle 80% of its filled states, over all its element's atoms, and its marks are the means around their 10% and 90% points. Its count includes its share of the bonds, so a formally empty shell has one too.", "What a shell has below the lowest energy that is counted, as in the 2s bands of N, O and F, is left out, so its count can be short.", "Energies are from the valence-band top, and states are counted down to −12 eV, or −17 for Rb 4p and K 3p. A shell may have gaps between its marks, so its centre is a mean and needn't be a level. Weight in a distant band can pull a mark far out, and the centre too.", "The shares of the highest filled and the lowest empty state are means over any states that are degenerate with them. Those within 0.3 eV can differ, since a flatter band nearby can outweigh that state.", "These states are calculated without spin–orbit coupling, which would split Rb 4p.", "The remaining notes are on the crystal's structure and ground state.", "The gap in r²SCAN is typically 20 to 30% too narrow, by our tests."], "caution": "Some of these results are doubtful; see the notes after them.", "structure": {"cell": {"a": 4.927, "b": 14.538, "c": 8.14, "beta": 91.37}, "sites": [["Rb", "4e", 0.2048, 0.2201, 0.2538], ["K", "4e", 0.2687, 0.597, 0.9832], ["Si", "4e", 0.1946, 0.0457, 0.8041], ["Si", "4e", 0.2979, 0.6207, 0.5114], ["O", "4e", 0.1239, 0.5653, 0.6496], ["O", "4e", 0.2283, 0.7258, 0.4948], ["O", "4e", 0.2435, 0.0749, 0.621], ["O", "4e", 0.2471, 0.5656, 0.3342], ["O", "4e", 0.379, 0.1041, 0.9396]], "relaxed_in": "r²SCAN", "starting_structure": "a guess, made by putting other elements into another crystal's structure, and relaxing or resizing it with learned potentials"}, "values": {"filled_shells": {"Rb 4p": {"electrons_per_atom": 6.0, "centre_eV": -9.05, "lower_mark_eV": -9.1, "upper_mark_eV": -8.9}, "K 3p": {"electrons_per_atom": 6.0, "centre_eV": -10.82, "lower_mark_eV": -10.9, "upper_mark_eV": -10.7}, "Si 3p": {"electrons_per_atom": 0.9, "centre_eV": -4.36, "lower_mark_eV": -7.4, "upper_mark_eV": -0.9}, "O 2p": {"electrons_per_atom": 5.2, "centre_eV": -2.31, "lower_mark_eV": -6.5, "upper_mark_eV": -0.2}}, "shares_within_0.3_eV_of_the_valence_band_top_percent": {"O 2p": 94, "Si 3p": 2, "the rest": 3}, "shares_within_0.3_eV_of_the_conduction_band_bottom_percent": {"O 2p": 2, "the rest": 98}, "shares_of_the_highest_filled_state_percent": {"O 2p": 96, "Si 3p": 2, "the rest": 3}, "shares_of_the_lowest_empty_state_percent": {"the rest": 100}}, "ground_state": {"method": "r²SCAN", "program": "our DFT code", "energy_above_hull_meV_per_atom": 0, "magnetic_order": "none"}, "notes_on_the_results": {"notes": ["The highest energy at which Rb 4p holds most of the states is −8.89 eV, and the next band begins 0.20 eV above that. The highest energy at which K 3p holds most of the states is −10.64 eV, and the next band begins 1.45 eV above that.", "The rest of the states lies in shells that aren't named, such as most elements' outer s, or in no orbital, as between the atoms. At the conduction-band bottom it is so large that the named shells are a poor description. Most metals' empty p shells aren't projected on, so their neighbours' counts and shares take in part of that weight."]}, "run_times": {"this_property": ["Our DFT code, r²SCAN single point with density of states (36 atoms, 45 k-points, 308-point k-mesh for the density of states): 2.0 min on 16 vCPUs (Intel Xeon)."]}}